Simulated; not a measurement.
{"formula": "Li4Gd3Si4", "space_group": "Immm", "property": "orbital make-up of the electronic states", "method": {"name": "r²SCAN, with Löwdin's projections of the states", "program": "our DFT code", "known_error": "In our tests on 61 crystals, our DFT code and VASP agreed within 0.05 eV on a centre and 1 point on a share nine times in ten, but another choice of orbitals often changes a share by 10 to 60% of itself, and typically moves a centre by 0.1 eV, or by 0.3 for an early metal's d and 0.7 for a metal's p."}, "notes": ["Our DFT code projects the states on free atoms' orbitals, made orthogonal by Löwdin's method, and our own script averages over energy, so counts and shares are approximate.", "A shell's centre is the mean energy of the middle 80% of its filled states, over all its element's atoms, and its marks are the means around their 10% and 90% points. Its count includes its share of the bonds, so a formally empty shell has one too.", "r²SCAN puts Gd's filled 4f states about 3 eV too high, and its empty ones too low.", "Energies are from the Fermi level, and states are counted down to −12 eV, or −17 for Gd 5d and Si 3p. A shell may have gaps between its marks, so its centre is a mean and needn't be a level. Weight in a distant band can pull a mark far out, and the centre too.", "Densities of states are of both spins, and are converged to about 5%, except beside narrow peaks and in dips. Those at the Fermi level are averaged over about 0.1 eV, so beside a steep edge they take in its tail.", "The rest of the states lies in shells that aren't named, such as most elements' outer s, or in no orbital, as between the atoms. Most metals' empty p shells aren't projected on, so their neighbours' counts and shares take in part of that weight.", "The d shell of Gd is wide enough to take in part of the neighbours' states, so its weight in the filled states and at the Fermi level can be too high.", "These states are calculated without spin–orbit coupling, which would split Gd 4f.", "The remaining notes are on the crystal's structure and ground state.", "r²SCAN can choose the wrong magnetic order in a metal."], "caution": "The crystal's structure or ground state is in some doubt; see the notes after the results.", "values": {"filled_shells": {"Gd 5d": {"electrons_per_atom": 2.2, "centre_eV": -1.91, "lower_mark_eV": -6.4, "upper_mark_eV": -0.5}, "Gd 4f": {"electrons_per_atom": 7.0, "centre_eV": -5.11, "lower_mark_eV": -5.2, "upper_mark_eV": -5.0}, "Si 3p": {"electrons_per_atom": 3.3, "centre_eV": -1.69, "lower_mark_eV": -3.6, "upper_mark_eV": -0.6}}, "states_at_the_fermi_level_per_eV_per_atom": 0.2, "mean_states_per_eV_per_atom_in_ranges_from_the_fermi_level": {"−1.5 to 0 eV": 0.65, "−0.3 to 0 eV": 0.24, "0 to 0.3 eV": 0.17, "0 to 1.5 eV": 0.25}, "shares_at_the_fermi_level_percent": {"Si 3p": 52, "Gd 5d": 38, "Gd 4f": 3, "the rest": 7}, "states_at_the_fermi_level_per_eV_per_atom_of_its_element": {"Gd 5d": 0.28, "Gd 4f": 0.023, "Si 3p": 0.28}}, "structure": {"cell": {"a": 4.325, "b": 6.652, "c": 14.331}, "sites": [["Li", "8l", 0, 0.3084, 0.3282], ["Gd", "2a", 0, 0, 0], ["Gd", "4j", 0.5, 0, 0.3697], ["Si", "4h", 0, 0.1785, 0.5], ["Si", "4i", 0, 0, 0.2123]], "relaxed_in": "r²SCAN", "starting_structure": "a guess, made by putting other elements into another crystal's structure, and relaxing or resizing it with learned potentials"}, "ground_state": {"method": "r²SCAN", "program": "our DFT code", "energy_above_hull_meV_per_atom": 6, "magnetic_order": "antiferromagnetic", "kind_of_order_is_decided_in_this_method": false}, "notes_on_the_results": {"notes": ["Within 1.5 eV of the Fermi level the density of states, per eV and atom and averaged over about 0.1 eV, is highest (1.02) at −0.85 eV. It stays above half of that from −1.63 to −0.48 eV, which reaches beyond those 1.5 eV. Within 1.5 eV of the Fermi level it is lowest (0.16) at +0.55 eV.", "The remaining notes are on the crystal's structure and ground state.", "The magnetic order is undecided, since the lowest states are too close to rank with confidence."]}, "run_times": {"this_property": ["Our DFT code, r²SCAN single point with density of states (22 atoms, 144 k-points, 750-point k-mesh for the density of states, spin-polarised): 40 s on 16 vCPUs (AMD EPYC)."]}}